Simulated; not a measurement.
{"subject": "Segregation of Si to the Σ5 (310)[001] symmetric tilt boundary of Rh (fcc)", "series": ["Guests at the Σ5 (310)[001] symmetric tilt boundary of Rh (fcc), in which the guest changes", "Si at the grain boundaries of Rh (fcc), in which the boundary changes", "Si at the Σ5 (310)[001] symmetric tilt boundary of fcc metals, in which the host changes"], "method": "Plane-wave PAW r²SCAN, at a cutoff of 450 eV, with no spin–orbit coupling, zero-point energy or entropy. The periodic cell has 152 sites and one guest for every 0.91 nm² of the boundary, 9.7 Å from its images. Its size is fixed, and its second boundary, whose atoms are held, is 11.8 Å away. The learned potential PET-MAD proposed forms at the boundary from 53 starts. r²SCAN relaxed 8 of those forms, mostly the likeliest to be lowest. The perfect crystal, in a cell of 108 sites, was searched likewise. The starts had the guest both on sites and in holes, and an atom that it replaces goes to the perfect crystal. A guest beside a vacancy wasn't tried, and a large one may lie lower there. Relaxations ran to 0.015 eV/Å, looser than the program's default, on 4 k-points with a Gaussian smearing of 0.25 eV. Each energy is a single point on 28 k-points, at a smearing of 0.15 eV, with a search for lower electronic states, extrapolated to no smearing. In those the program solves a few k-points and interpolates to the rest, which isn't its default, and the search's trials take a coarser mesh. The other cells' meshes are about as dense. The other methods are such single points on r²SCAN's lowest structures, scaled to their own volume of Rh: PBEsol (360 eV, lengths × 0.9943) and RPBE (360 eV, lengths × 1.0142). Neighbours are an element's atoms up to 1.25 times as far as its nearest. A segregation energy is a form's energy less that of the guest's lowest form in the perfect crystal, so a negative one means that the boundary binds it. Whether the guest would dissolve or precipitate isn't tested.", "known_errors": "In our tests on 14 cases in metals, twice the area moved the lowest segregation energy by 0.04 eV on average (6% of the mean size, and at most 0.20 eV), and the change in the work of separation by 0.05 eV on average (5% of the mean size, and at most 0.39 eV). Harder searches on other potentials found a form over 0.05 eV lower, in the bulk or at the boundary, in none of 40 random cases, and on the faces in 1 of 40.", "lab_check": "This sort missed its lab check, of segregation energies in metals. Differences between guests' enthalpies in one metal were off by 0.43 eV, or 139% of their measured size. The median of three of our higher-energy boundaries stood for a polycrystal. Ours is the lowest site's energy at 0 K, while a measurement is made hot, and averages over many sites.", "clean_boundary": {"method": "r²SCAN", "crystal": "fcc", "sigma": 5, "disorientation_deg": 36.87, "energy_J_m2": 1.458, "excess_volume_A": 0.35, "work_of_separation_J_m2": 4.14, "roomiest_hole_radius_A": 2.08, "roomiest_hole_radius_in_the_bulk_A": 1.9, "repeat_in_coincidence_cells": 1, "found_by": "A search of 3,467 trials on interatomic potentials, ranked by the learned PET-MAD, varied the grains' slide, the boundary's number of atoms and its repeat, at the crystal's composition. r²SCAN relaxed the lowest candidates, and this is the lowest of those that ended soundly, or the simplest that ties with it."}, "in_the_perfect_crystal": [{"form": "in place of Rh", "r²SCAN": {"site_without_the_guest": {"neighbours": "12 Rh at a mean 2.69 Å", "Voronoi_volume_A3": 13.7}, "guest_to_neighbours_A": {"Rh": [2.66, 2.66, 2.66, 2.66, 2.66, 2.66, 2.66, 2.66, 2.66, 2.66, 2.66, 2.66]}, "guest_Voronoi_volume_A3": 13.3, "largest_move_of_the_host_A": 0.03, "guest_Bader_charge_e": 0.66}}], "at_the_boundary": [{"form": "in place of Rh, 1.8 Å from the plane", "such_places_per_nm2": 8.76, "r²SCAN": {"site_without_the_guest": {"neighbours": "10 Rh at a mean 2.64 Å", "Voronoi_volume_A3": 14.3}, "guest_to_neighbours_A": {"Rh": [2.37, 2.49, 2.49, 2.51, 2.52, 2.53, 2.68, 2.68, 2.75, 2.76]}, "guest_Voronoi_volume_A3": 13.3, "largest_move_of_the_host_A": 0.22, "guest_Bader_charge_e": 0.88, "segregation_energy_eV": -0.68}}, {"form": "interstitial, 0.8 Å from the plane", "such_places_per_nm2": 8.76, "r²SCAN": {"nearest_site_of_the_clean_cell_A": 1.77, "guest_to_neighbours_A": {"Rh": [2.32, 2.32, 2.32, 2.35, 2.41, 2.47, 2.47, 2.78]}, "guest_Voronoi_volume_A3": 11.9, "largest_move_of_the_host_A": 0.91, "guest_Bader_charge_e": 1.35, "segregation_energy_eV": -0.65}}, {"form": "in place of Rh, 0.6 Å from the plane", "such_places_per_nm2": 8.76, "r²SCAN": {"site_without_the_guest": {"neighbours": "9 Rh at a mean 2.63 Å", "Voronoi_volume_A3": 14.4}, "guest_to_neighbours_A": {"Rh": [2.36, 2.47, 2.48, 2.51, 2.54, 2.58, 2.58, 2.62, 2.63]}, "guest_Voronoi_volume_A3": 12.8, "largest_move_of_the_host_A": 0.22, "guest_Bader_charge_e": 0.82, "segregation_energy_eV": -0.65}}, {"form": "in place of Rh, 2.3 Å from the plane", "such_places_per_nm2": 8.76, "r²SCAN": {"site_without_the_guest": {"neighbours": "11 Rh at a mean 2.67 Å", "Voronoi_volume_A3": 14.2}, "guest_to_neighbours_A": {"Rh": [2.5, 2.5, 2.6, 2.6, 2.6, 2.68, 2.68, 2.7, 2.7, 2.7, 2.77]}, "guest_Voronoi_volume_A3": 13.7, "largest_move_of_the_host_A": 0.12, "guest_Bader_charge_e": 0.73, "segregation_energy_eV": -0.11}}, {"form": "in place of Rh, 3.5 Å from the plane (the tightest site)", "such_places_per_nm2": 8.76, "r²SCAN": {"site_without_the_guest": {"neighbours": "12 Rh at a mean 2.68 Å", "Voronoi_volume_A3": 13.7}, "guest_to_neighbours_A": {"Rh": [2.52, 2.52, 2.63, 2.63, 2.63, 2.65, 2.67, 2.71, 2.71, 2.73, 2.73, 2.77]}, "guest_Voronoi_volume_A3": 13.3, "largest_move_of_the_host_A": 0.06, "guest_Bader_charge_e": 0.74, "segregation_energy_eV": -0.09}}, {"form": "near a site of Rh, whose atom it has pushed into a hole, 1.6 Å from the plane", "such_places_per_nm2": 8.76, "r²SCAN": {"site_without_the_guest": {"neighbours": "10 Rh at a mean 2.64 Å", "Voronoi_volume_A3": 14.3}, "guest_off_that_site_A": 0.71, "guest_to_neighbours_A": {"Rh": [2.33, 2.33, 2.36, 2.38, 2.4, 2.48, 2.59, 2.89]}, "guest_Voronoi_volume_A3": 12.8, "largest_move_of_the_host_but_for_the_pushed_atom_A": 1.17, "guest_Bader_charge_e": 1.23, "segregation_energy_eV": -0.03}}, {"form": "in place of Rh, 1.0 Å from the plane (the roomiest site)", "such_places_per_nm2": 8.76, "r²SCAN": {"site_without_the_guest": {"neighbours": "11 Rh at a mean 2.78 Å", "Voronoi_volume_A3": 16.0}, "guest_to_neighbours_A": {"Rh": [2.6, 2.61, 2.62, 2.62, 2.63, 2.63, 2.63, 2.63, 2.75, 2.76]}, "guest_Voronoi_volume_A3": 14.8, "largest_move_of_the_host_A": 0.19, "guest_Bader_charge_e": 0.62, "segregation_energy_eV": 0.22}}], "lowest_form": {"segregation_energy_eV": {"r²SCAN": -0.68, "PBEsol": -0.7, "RPBE": -0.66}, "agreement": "The methods agree on the sign. In r²SCAN, PBEsol and RPBE the boundary binds the guest. They span 0.04 eV, or 6% of the largest."}, "cohesion": {"method": "The cell is parted at the weakest cut that was found for the clean boundary (others may be as weak) by 13 Å of vacuum, with a dipole correction, and relaxed. The change in the work of separation is the guest's energy on the faces less that in its lowest form at the boundary (Rice and Wang's measure), so a positive one strengthens it and a negative one embrittles it. This is ideal brittle parting, with no plasticity, and it matters only as far as the guest gathers there. r²SCAN relaxed 4 of the potential's forms on the faces.", "lab_check": "This sort passed its lab check, of the sign of a guest's effect on cohesion in metals. Most of those measurements are loose, and the size of the change is unchecked.", "with_the_guest_in_its_lowest_form_on_or_just_under_either_face": {"form": "added, 0.3 Å beyond the outermost plane of a face", "r²SCAN": {"guest_to_neighbours_A": {"Rh": [2.37, 2.42, 2.42, 2.47, 2.57, 2.57]}, "largest_move_of_the_host_A": 0.14, "guest_Bader_charge_e": 0.63, "change_in_work_function_eV": 0.08, "segregation_energy_eV": -1.13}, "change_in_work_of_separation_eV_per_guest": {"r²SCAN": -0.45, "PBEsol": -0.45, "RPBE": -0.32}, "at_this_coverage": {"r²SCAN": {"J_m2": -0.08, "percent_of_the_clean_work": -1.9}}, "agreement": "The methods agree on the sign. In r²SCAN, PBEsol and RPBE it lowers the work of separation of the boundary. They span 0.13 eV, or 29% of the largest."}, "with_the_guest_left_where_that_cut_finds_it": {"form": "in place of Rh, 1.2 Å beneath the outermost plane of a face, though open to the vacuum", "r²SCAN": {"site_without_the_guest": {"neighbours": "9 Rh at a mean 2.67 Å"}, "guest_to_neighbours_A": {"Rh": [2.44, 2.56, 2.61, 2.61, 2.62, 2.62, 2.65, 2.65, 2.67]}, "largest_move_of_the_host_A": 0.22, "guest_Bader_charge_e": 0.62, "change_in_work_function_eV": -0.05, "segregation_energy_eV": -0.4}, "change_in_work_of_separation_eV_per_guest": {"r²SCAN": 0.28, "PBEsol": 0.3, "RPBE": 0.29}, "at_this_coverage": {"r²SCAN": {"J_m2": 0.05, "percent_of_the_clean_work": 1.2}}, "agreement": "The methods agree on the sign. In r²SCAN, PBEsol and RPBE it raises the work of this parting, which isn't the easiest. They span 0.02 eV, or 7% of the largest."}}, "structure": {"about": "The lowest form at the boundary, relaxed in r²SCAN, in Å, from the guest outwards. The boundary is normal to z.", "cell": [[7.601, 6.009, 0.0], [-7.601, 6.009, 0.0], [0.0, 0.0, 23.541]], "atoms": "Si 0.00 0.00 0.00; Rh 0.01 -0.48 2.32; Rh -1.88 -0.56 -1.52; Rh 1.89 -0.55 -1.52; Rh 0.00 2.16 1.29; Rh 0.00 1.24 -2.19; Rh 0.00 -2.36 -0.93; Rh -1.91 1.84 -0.37; Rh 1.92 1.84 -0.37; Rh -1.89 -1.76 0.95; Rh 1.90 -1.77 0.95; Rh 0.00 -1.16 -3.34; Rh 0.00 3.62 -0.93; Rh -1.95 1.32 2.92; Rh 1.95 1.32 2.92; Rh -3.82 0.03 0.15; Rh 3.83 0.03 0.15; Rh 0.00 -3.68 1.32; Rh -1.89 0.64 -3.97; Rh 1.90 0.64 -3.97; Rh -1.90 -2.95 -2.77; Rh 1.90 -2.95 -2.77; Rh -1.90 3.05 -2.77; Rh 1.90 3.05 -2.77; Rh -3.79 -2.36 -0.94; Rh -3.80 1.25 -2.20; Rh 3.79 -2.36 -0.94; Rh 3.81 1.25 -2.20; Rh -3.81 -0.60 2.49; Rh -1.90 -4.17 -0.37; Rh 1.90 -4.17 -0.37; Rh 3.82 -0.60 2.49; Rh 0.00 -2.88 3.63; Rh -1.87 -1.10 4.12; Rh 1.88 -1.09 4.12; Rh -3.81 2.36 1.32; Rh 3.82 2.36 1.32; Rh -1.87 4.22 0.95; Rh 1.88 4.22 0.95; Rh 0.00 3.09 3.63; Rh 0.00 0.69 4.74; Rh -3.81 -1.17 -3.37; Rh 0.01 2.46 -4.60; Rh 3.82 -1.17 -3.37; Rh 0.00 -4.76 -2.21; Rh 0.01 0.04 -5.75; Rh -1.89 -1.76 -5.17; Rh 1.91 -1.76 -5.17; Rh 0.01 -3.55 -4.60; Rh 0.00 4.84 -3.35; Rh -5.70 -0.56 -1.58; Rh 5.71 -0.56 -1.57; Rh 0.00 5.42 2.48; Rh 0.00 -5.99 0.12; Rh -3.79 -2.91 3.67; Rh 3.80 -2.91 3.67; Rh -3.80 0.69 4.76; Rh 3.81 0.69 4.76; Rh -1.89 2.50 5.37; Rh 1.90 2.50 5.37; Rh 0.01 -1.70 6.00; Rh -3.79 2.45 -4.60; Rh 3.81 2.45 -4.60; Rh -5.70 1.30 2.90; Rh 5.70 1.30 2.90; Rh -1.88 -3.50 5.37; Rh 1.89 -3.50 5.37; Rh -1.89 0.09 6.58; Rh 1.90 0.09 6.58; Rh -3.79 0.04 -5.75; Rh 3.80 0.04 -5.75; Rh -1.89 1.85 -6.38; Rh 1.91 1.84 -6.38; Rh -1.90 4.25 -5.17; Rh 1.91 4.25 -5.17; Rh -5.70 0.65 -3.98; Rh 5.71 0.65 -3.98; Rh 0.00 -5.31 4.76; Rh -5.70 -1.11 4.17; Rh 5.71 -1.11 4.17; Rh -3.78 -1.70 6.00; Rh 3.80 -1.70 6.00; Rh 0.01 4.30 6.00; Rh 0.01 -2.35 -7.01; Rh 0.00 1.88 7.16; Rh -1.89 -0.55 -7.60; Rh 1.91 -0.55 -7.60; Rh -1.89 -4.16 -6.38; Rh 1.91 -4.16 -6.38; Rh 0.01 3.66 -7.00; Rh 0.01 1.26 -8.10; Rh 0.00 -4.13 7.16; Rh 0.01 -5.97 -5.75; Rh -3.79 -2.35 -7.01; Rh 3.81 -2.35 -7.01; Rh -3.80 1.88 7.16; Rh 3.81 1.88 7.16; Rh -1.89 -2.32 7.78; Rh 1.90 -2.32 7.78; Rh 0.01 -0.52 8.40; Rh -5.70 0.09 6.59; Rh 5.71 0.09 6.59; Rh -1.90 3.69 7.78; Rh 1.91 3.69 7.78; Rh -3.79 1.26 -8.10; Rh 3.81 1.26 -8.10; Rh -3.79 -0.52 8.41; Rh 3.80 -0.52 8.41; Rh -1.90 1.27 8.98; Rh 1.91 1.27 8.98; Rh 0.01 -1.05 -9.28; Rh 0.01 -4.75 -8.10; Rh -5.69 -0.55 -7.60; Rh 5.71 -0.55 -7.60; Rh -1.89 -2.96 -8.88; Rh 1.91 -2.96 -8.88; Rh -1.89 3.05 -8.88; Rh 1.91 3.05 -8.88; Rh 0.00 -2.94 9.56; Rh 0.00 3.06 9.55; Rh 0.01 5.49 8.41; Rh -3.79 -1.05 -9.28; Rh 3.81 -1.05 -9.28; Rh -1.89 -1.14 10.19; Rh 1.91 -1.14 10.19; Rh 0.01 4.96 -9.28; Rh 0.01 1.95 -10.45; Rh -3.79 -2.94 9.56; Rh 3.80 -2.94 9.56; Rh -5.70 1.27 8.98; Rh 5.71 1.27 8.98; Rh 0.01 0.67 10.82; Rh -1.89 0.05 -10.86; Rh 1.91 0.05 -10.86; Rh 0.01 -4.06 -10.45; Rh -3.79 1.95 -10.45; Rh 3.81 1.95 -10.45; Rh -3.79 0.67 10.82; Rh 3.81 0.67 10.82; Rh -5.69 -1.14 10.19; Rh 5.71 -1.14 10.19; Rh 0.01 -1.74 -11.63; Rh -1.89 2.46 11.40; Rh 1.91 2.46 11.40; Rh 0.01 -5.34 10.82; Rh -1.89 -3.54 11.41; Rh 1.91 -3.54 11.40; Rh -5.69 0.05 -10.86; Rh 5.71 0.05 -10.86; Rh -3.79 -1.74 -11.63; Rh 3.81 -1.74 -11.63; Rh 0.01 4.27 -11.63"}, "run_times": ["relaxations with the learned potential PET-MAD, which propose the guest's sites, 3 runs (108 to 152 atoms): 167 to 733 s each on 16 vCPUs (AMD EPYC).", "r²SCAN relaxation, 15 runs (108 to 153 atoms): 100 to 1,321 s each on 8 vCPUs (AMD EPYC, Intel Xeon).", "r²SCAN single point, with a search for lower electronic states, in the DFT code, 13 runs (108 to 153 atoms): 33 to 246 s each on one H200.", "PBEsol stresses of the perfect crystal, for its lattice, in the DFT code (1 atoms): 6 s on 16 vCPUs (AMD EPYC).", "PBEsol single point, with a search for lower electronic states, in the DFT code, 2 runs (108 atoms): 144 to 191 s each on 8 vCPUs (AMD EPYC).", "RPBE stresses of the perfect crystal, for its lattice, in the DFT code (1 atoms): 5 s on 16 vCPUs (AMD EPYC).", "RPBE single point, with a search for lower electronic states, in the DFT code, 2 runs (108 atoms): 247 to 358 s each on 8 vCPUs (AMD EPYC).", "PBEsol single point, with a search for lower electronic states, in the DFT code, 2 runs (152 atoms): 404 to 795 s each on 16 vCPUs (AMD EPYC, Intel Xeon).", "RPBE single point, with a search for lower electronic states, in the DFT code, 2 runs (152 atoms): 365 to 650 s each on 16 vCPUs (AMD EPYC).", "r²SCAN relaxation, 5 runs (152 to 153 atoms): 291 to 739 s each on 16 vCPUs (AMD EPYC, Intel Xeon).", "r²SCAN relaxation (152 atoms): 21 s on one H200.", "r²SCAN single point, with a search for lower electronic states, in the DFT code (152 atoms): 3,318 s on 16 vCPUs (AMD EPYC).", "PBEsol single point, with a search for lower electronic states, in the DFT code, 3 runs (152 to 153 atoms): 31 to 39 s each on one H200.", "RPBE single point, with a search for lower electronic states, in the DFT code, 3 runs (152 to 153 atoms): 31 to 38 s each on one H200."]}